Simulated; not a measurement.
{"series": "Single impacts of Ne at 25 eV on Si(100)-(2×1), with one F on each dimer atom, along the normal", "what_changes": "the aim", "about": "These values are gathered from the members' own records, and the series may have further members that aren't given here. A pair of members is compared in the methods that have both. The methods disagree on it if two put it in opposite orders, each by more than any stated margin, and it's otherwise too close to tell if one is within that margin. Signs are counted likewise. A percentage is null where the mean size is within the margin. Agreement between methods doesn't show that they're right.", "quantities": [{"quantity": "the share of its energy that the projectile takes away, in %", "methods_and_checks": ["Each value is from one trajectory of a neutral atom into a slab at rest, by Born–Oppenheimer dynamics in VASP in the functional that is named. It hasn't been checked against measurements. The periodic cells are small, which can change what leaves and the damage. Such cells were tested against much larger ones with Ar, on a learned potential. Where either cell lost an atom off its top, both lost as many in about 70%. The counts of broken bonds differed by 28% of their mean. Bonds are judged by distance."], "members": [{"member": "a point 0.1 Å from the highest Si atom", "note": "In r²SCAN: The Ne is reflected, and keeps 1.20 eV (4.8% of its energy). Nothing else leaves within 447 fs. Once relaxed, atoms of the slab that have moved by over 1 Å: 1 F (it began 1.5 Å above the host's top). The furthest move is 7.46 Å. Bonds between its remaining atoms that are broken: 1 Si–F and 1 Si–Si. New ones: 2 Si–F (1.76 to 1.77 Å).", "r²SCAN": 4.8}, {"member": "point 1 of an evenly scattered sequence", "note": "In r²SCAN: The Ne is still trapped at the end, and once relaxed lies 2.9 Å beneath the host's top, 2.67 Å from the nearest Si. Nothing leaves within 557 fs. Once relaxed, atoms of the slab that have moved by over 1 Å: 2 Si (the deepest began 3.8 Å beneath the host's top). The furthest move is 2.06 Å. Bonds between its remaining atoms that are broken: 2 Si–Si. New ones: none. Its own record lists a doubt.", "r²SCAN": 0.0}]}, {"quantity": "the projectile's greatest depth beneath the host's highest atom, in Å", "methods_and_checks": ["Each value is from one trajectory of a neutral atom into a slab at rest, by Born–Oppenheimer dynamics in VASP in the functional that is named. It hasn't been checked against measurements."], "members": [{"member": "a point 0.1 Å from the highest Si atom", "r²SCAN": -1.51}, {"member": "point 1 of an evenly scattered sequence", "note": "Its own record lists a doubt.", "r²SCAN": 3.58}]}, {"quantity": "the greatest kinetic energy of any of the slab's atoms, in eV", "methods_and_checks": ["Each value is from one trajectory of a neutral atom into a slab at rest, by Born–Oppenheimer dynamics in VASP in the functional that is named. It hasn't been checked against measurements."], "members": [{"member": "a point 0.1 Å from the highest Si atom", "r²SCAN": 15.07}, {"member": "point 1 of an evenly scattered sequence", "note": "Its own record lists a doubt.", "r²SCAN": 10.43}]}, {"quantity": "the potential energy at the step with the greatest force on the projectile, in eV", "methods_and_checks": ["Single points in VASP on structures from one r²SCAN trajectory for each member, counted from the slab at rest and the projectile far away. All the methods share those structures, and what an impact leaves is partly chance, so their agreement doesn't make a jump between members a trend. No such energy has been checked against a measurement."], "members": [{"member": "a point 0.1 Å from the highest Si atom", "r²SCAN": 10.43, "r²SCAN+rVV10": 10.37, "PBEsol": 10.01, "RPBE": 10.7}, {"member": "point 1 of an evenly scattered sequence", "note": "Its own record lists a doubt.", "r²SCAN": 14.2, "r²SCAN+rVV10": 14.09, "PBEsol": 13.74, "RPBE": 14.81}], "agreement": {"margin": 0.2, "all methods": {"on_each_member's_sign": {"agree": 2, "disagree": 0}, "on_each_pair's_order": {"agree": 1, "disagree": 0}}, "r²SCAN+rVV10 against r²SCAN": {"on_each_member's_sign": {"agree": 2, "disagree": 0}, "on_each_pair's_order": {"agree": 1, "disagree": 0}, "mean_difference": -0.085, "mean_absolute_difference_as_percent_of_the_mean_size": 0.7, "mean_absolute_difference_in_changes_between_members_as_percent_of_their_mean_size": 1.3}, "PBEsol against r²SCAN": {"on_each_member's_sign": {"agree": 2, "disagree": 0}, "on_each_pair's_order": {"agree": 1, "disagree": 0}, "mean_difference": -0.44, "mean_absolute_difference_as_percent_of_the_mean_size": 3.6, "mean_absolute_difference_in_changes_between_members_as_percent_of_their_mean_size": 1.1}, "RPBE against r²SCAN": {"on_each_member's_sign": {"agree": 2, "disagree": 0}, "on_each_pair's_order": {"agree": 1, "disagree": 0}, "mean_difference": 0.44, "mean_absolute_difference_as_percent_of_the_mean_size": 3.6, "mean_absolute_difference_in_changes_between_members_as_percent_of_their_mean_size": 9.0}}}, {"quantity": "the lasting energy of the relaxed slab and of all that left it, in eV", "methods_and_checks": ["Single points in VASP on structures from one r²SCAN trajectory for each member, counted from the slab at rest and the projectile far away. All the methods share those structures, and what an impact leaves is partly chance, so their agreement doesn't make a jump between members a trend. No such energy has been checked against a measurement. The periodic cells are small, which can change what leaves and the damage. Such cells were tested against much larger ones with Ar, on a learned potential. Where either cell lost an atom off its top, both lost as many in about 70%. The counts of broken bonds differed by 28% of their mean. Bonds are judged by distance."], "members": [{"member": "a point 0.1 Å from the highest Si atom", "note": "One k-point couples the damage to its periodic images, so each method's value includes +0.17 eV, by which a shifted 2×2 mesh changes r²SCAN's on the same structures.", "r²SCAN": 3.27, "r²SCAN+rVV10": 3.23, "PBEsol": 2.94, "RPBE": 3.17}, {"member": "point 1 of an evenly scattered sequence", "note": "One k-point couples the damage to its periodic images, so each method's value includes +0.51 eV, by which a shifted 2×2 mesh changes r²SCAN's on the same structures. Its own record lists a doubt.", "r²SCAN": 7.11, "r²SCAN+rVV10": 7.04, "PBEsol": 6.31, "RPBE": 6.82}], "agreement": {"margin": 0.3, "all methods": {"on_each_member's_sign": {"agree": 2, "disagree": 0}, "on_each_pair's_order": {"agree": 1, "disagree": 0}}, "r²SCAN+rVV10 against r²SCAN": {"on_each_member's_sign": {"agree": 2, "disagree": 0}, "on_each_pair's_order": {"agree": 1, "disagree": 0}, "mean_difference": -0.055, "mean_absolute_difference_as_percent_of_the_mean_size": 1.1, "mean_absolute_difference_in_changes_between_members_as_percent_of_their_mean_size": 0.8}, "PBEsol against r²SCAN": {"on_each_member's_sign": {"agree": 2, "disagree": 0}, "on_each_pair's_order": {"agree": 1, "disagree": 0}, "mean_difference": -0.565, "mean_absolute_difference_as_percent_of_the_mean_size": 10.9, "mean_absolute_difference_in_changes_between_members_as_percent_of_their_mean_size": 12.2}, "RPBE against r²SCAN": {"on_each_member's_sign": {"agree": 2, "disagree": 0}, "on_each_pair's_order": {"agree": 1, "disagree": 0}, "mean_difference": -0.195, "mean_absolute_difference_as_percent_of_the_mean_size": 3.8, "mean_absolute_difference_in_changes_between_members_as_percent_of_their_mean_size": 4.9}}}]}